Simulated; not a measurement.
{"material": "Pm-3m YAg(100) on Pnna GeAsSe(001)", "family": "metals on semiconductors and insulators", "design": {"substrate": "GeAsSe", "film": "YAg", "fit": 1}, "method": "One abrupt interface between two stoichiometric slabs in vacuum, at 0 K, with the film strained to the substrate. Indices are on the axes of each space group's standard setting. Each crystal was relaxed beforehand in r²SCAN+rVV10 in VASP. The learned potential PET-MAD ranked its faces and endings, and with D3 chose the arrangement, and but for magnetic metals and some other magnets set the film's thinning and inner displacements and each slab's far face, which DFT holds as they are. r²SCAN+rVV10 in our DFT code (PAW, 480 eV, dipole correction) relaxed up to 6 Å on each side of the interface, and the same atoms of each slab alone, for up to three pairs of endings. The values are those of the pair with the highest work of separation less the cost of its two cuts, which is the potential's less what the bare slabs gain in DFT. Band edges are those of the unstrained bulk crystals in HSE06, plus any spin–orbit shift from r²SCAN in VASP, lined up by the atoms' potentials in each slab's middle, and followed to the interface along any field there.", "check_against_measurements": {"summary": "The barriers were compared with published measurements on 249 pairs, whatever face was measured and with a pair's two barriers related by its measured gap, and were 0.45 eV off for electrons and 0.53 for holes (root mean square), with the largest misses on wide gaps. Their differences between two substrates under one metal beat predicting none, though for electrons only narrowly without the gaps of over 5 eV, but those between two metals on one substrate didn't: they were 0.44 eV off against 0.38, though 70% of those measured at 0.2 eV or more had the right sign. The works were compared with those of 62 pairs, mostly from liquid drops on ceramics or glass and then raised by 28% (the median by which the solid metals' calculated surface energies exceed their liquids' measured surface tensions), and were 0.76 J/m² too high on average, most of all on nitrides, SiC and diamond, and their differences were worse than predicting none (1.04 against 0.54 J/m²). The dipole is unchecked. Where two metals' barriers were calculated to differ by 0.65 eV or more, the measured difference was typically a third of that, so a ranking of metals is the calculation's, and may not hold in real contacts. The 25 electron barriers that were calculated at 0.6 eV or less, with 1.5 eV or more for holes, were 0.5 eV too low on average. About a fifth of the library was added after this comparison: most of its magnets, ordered alloys and semimetals, every crystal of over 24 atoms, and those with Pr, Nd or a noble gas. Eleven electron barriers with those metals, seven of them Cr's, were then 0.77 eV off, or 0.43 without Cr on BN, which was 2.2 eV too low. Three more were stopped unfinished.", "properties": {"electron barrier": {"bar": "missed, with an error in a change of substrate of 0.63 eV, against a bar of 0.40 and 1.31 for predicting no change", "least_change_taken_as_resolved": "0.65 eV"}, "hole barrier": {"bar": "missed, with an error in a change of substrate of 0.80 eV, against a bar of 0.40 and 1.71 for predicting no change", "least_change_taken_as_resolved": "0.8 eV"}}, "failed": {"a barrier's change between two metals on one substrate": "an error of 0.44 eV, against a bar of 0.40 and 0.38 for predicting no change", "work of separation": "an error in a change of 1.04 J/m², against a bar of 0.45 and 0.54 for predicting no change"}}, "known_limit": "Against measurements of liquid metals on crystals with a gap, this method's works of separation did worse than predicting no change. They are those of ideal, clean faces, and can be many times the measured ones, above all on diamond, SiC and nitrides.", "warnings": ["Nothing tests how far the two crystals would react in time, or whether this interface could be grown. Other faces, endings or oxygen contents can give very different values."], "caution": "Some of these results are doubtful; see the notes after them.", "substrate": {"formula": "GeAsSe", "space_group": "Pnna", "lattice_lengths_A": [5.091, 10.189, 11.843], "face": "(001)", "cells_in_the_ending": 1, "outer_planes_before_relaxing": "As₂Se₂, Ge₃ at 1.6 Å, Ge at 1.8 Å", "on_the_relaxed_bare_face": "each element's outermost atom lies at a depth of 0.0 Å for Se, 0.3 Å for As and 1.5 Å for Ge", "hse06_gap_eV": 2.28, "r2scan_rvv10_gap_without_spin_orbit_coupling_eV": 1.83, "spin_orbit_coupling_included": true, "bare_ionisation_energy_eV": 6.04, "bare_electron_affinity_eV": 3.76}, "film": {"formula": "YAg", "space_group": "Pm-3m", "lattice_lengths_A": [3.61, 3.61, 3.61], "face": "(100)", "cells_in_the_ending": 1, "outer_planes_before_relaxing": "Y, Ag at 1.8 Å", "on_the_relaxed_bare_face": "each element's outermost atom lies at a depth of 0.0 Å for Y and 1.6 Å for Ag", "note": "The lattice lengths are the unstrained crystal's, and the bare levels the strained film's.", "bare_work_function_eV": 3.35}, "fit": "4 cells of YAg(100) on 1 of GeAsSe(001), with [011] along [100], in 51.9 Å² and 80 atoms; the film is strained by −0.2% and −0.3% in the plane and +0.3% along its normal", "values": {"electron_barrier_eV": 1.33, "hole_barrier_eV": 0.95, "work_of_separation_J_per_m2": 3.09, "shortest_distance_across_A": 2.7, "interface_dipole_eV": -1.74}, "standard_errors": {}, "definitions": {"electron_barrier_eV": "The substrate's conduction edge less the Fermi level.", "hole_barrier_eV": "The Fermi level less the substrate's valence edge.", "work_of_separation_J_per_m2": "The energy to part the interface into two relaxed slabs, with the film still strained.", "shortest_distance_across_A": "The shortest distance between an atom of the substrate and one of the film.", "interface_dipole_eV": "How far joining raises the film's levels against the substrate's, from where a common vacuum level puts them."}, "search": ["the learned potential PET-MAD, with D3's dispersion, relaxed 32 placings of 2 pairs of endings, and has a work of separation of 3.24 J/m² for this one", "GeAsSe ends, before relaxing and in one cell of its face, in As₂Se₂, Ge₃ at 1.6 Å, Ge at 1.8 Å", "YAg ends, before relaxing and in one cell of its face, in Y, Ag at 1.8 Å"], "other_endings": [], "bonding": "shortest distance across 2.70 Å (Y–Se, the film's atom first); contacts within 1.17 times their covalent radii and 0.7 Å of both atoms' shortest: Y–Se 15.4 per nm² at 2.70–2.81 Å, Ag–Se 3.9 per nm² at 2.79–2.96 Å, Y–As 15.4 per nm² at 2.80–3.05 Å, Y–Ge 5.8 per nm² at 3.03–3.35 Å", "structure": {"cell_A": [[5.091, 0.0, 0.0], [0.0, 10.189, 0.0], [0.0, 0.0, 50.4]], "symbols": "Se Se As As Ge Ge Ge Ge As As Se Se Se Se As As Ge Ge Ge Ge As As Se Se Se Se As As Ge Ge Ge Ge As As Se Se Se Se As As Ge Ge Ge Ge As As Se Se Ag Y Ag Y Ag Y Ag Y Ag Y Ag Y Ag Y Ag Y Ag Y Ag Y Ag Y Ag Y Ag Y Ag Y Ag Y Ag Y", "substrate_atoms": 48, "positions_from_the_learned_potential_A": [[4.74, 1.58, 7.49], [2.9, 8.61, 7.49], [0.4, 5.96, 7.77], [2.15, 4.23, 7.77], [3.82, 10.19, 8.98], [1.52, 7.64, 9.17], [1.03, 2.56, 9.17], [3.82, 5.1, 9.37], [0.41, 9.31, 10.57], [2.15, 0.88, 10.57], [4.72, 3.49, 10.85], [2.92, 6.7, 10.85], [0.36, 6.69, 13.47], [2.18, 3.5, 13.47], [4.69, 0.87, 13.71], [2.95, 9.32, 13.71], [1.27, 5.09, 14.96], [3.6, 2.55, 15.13], [4.04, 7.64, 15.13], [1.27, 0.0, 15.31], [4.69, 4.22, 16.56], [2.95, 5.97, 16.56], [0.36, 8.6, 16.79], [2.18, 1.59, 16.79], [4.73, 1.59, 19.39], [2.91, 8.6, 19.39], [0.4, 5.97, 19.63], [2.15, 4.22, 19.63], [3.82, 0.0, 20.88], [1.5, 7.64, 21.05], [1.05, 2.55, 21.05], [3.82, 5.09, 21.23], [0.4, 9.32, 22.48], [2.15, 0.87, 22.48], [4.73, 3.5, 22.72], [2.91, 6.69, 22.72], [0.44, 6.6, 25.36], [1.99, 3.43, 25.26], [4.63, 0.97, 25.45], [3.04, 9.28, 25.53], [1.31, 5.04, 26.88], [3.39, 2.5, 26.93], [4.48, 7.9, 27.12], [1.09, 9.87, 26.9], [1.72, 1.59, 28.58], [4.19, 4.34, 28.46], [1.67, 7.09, 29.27], [4.25, 9.55, 29.59], [4.23, 4.4, 42.91], [1.68, 4.4, 41.19], [4.23, 4.4, 39.36], [1.68, 4.4, 37.57], [4.23, 4.4, 35.76], [1.68, 4.41, 33.85], [4.22, 4.41, 32.12], [1.64, 4.34, 29.77], [4.23, 9.5, 42.91], [1.68, 9.49, 41.19], [4.23, 9.5, 39.36], [1.68, 9.49, 37.57], [4.23, 9.49, 35.76], [1.69, 9.51, 34.06], [4.24, 9.36, 32.36], [1.71, 9.62, 30.49], [1.68, 6.95, 42.91], [4.23, 6.94, 41.19], [1.68, 6.95, 39.36], [4.23, 6.95, 37.57], [1.68, 6.95, 35.76], [4.22, 6.89, 33.97], [1.67, 7.02, 32.23], [4.21, 6.84, 30.09], [1.68, 1.85, 42.91], [4.23, 1.85, 41.19], [1.68, 1.86, 39.36], [4.23, 1.85, 37.57], [1.68, 1.85, 35.76], [4.23, 1.86, 33.92], [1.69, 1.97, 32.16], [4.24, 2.02, 30.14]], "relaxed_positions_A": [[4.74, 1.58, 7.49], [2.9, 8.61, 7.49], [0.4, 5.96, 7.77], [2.15, 4.23, 7.77], [3.82, 10.19, 8.98], [1.52, 7.64, 9.17], [1.03, 2.56, 9.17], [3.82, 5.1, 9.37], [0.41, 9.31, 10.57], [2.15, 0.88, 10.57], [4.72, 3.49, 10.85], [2.92, 6.7, 10.85], [0.36, 6.69, 13.47], [2.18, 3.5, 13.47], [4.69, 0.87, 13.71], [2.95, 9.32, 13.71], [1.27, 5.09, 14.96], [3.6, 2.55, 15.13], [4.04, 7.64, 15.13], [1.27, 0.0, 15.31], [4.69, 4.22, 16.56], [2.95, 5.97, 16.56], [0.36, 8.6, 16.79], [2.18, 1.59, 16.79], [4.73, 1.59, 19.39], [2.91, 8.6, 19.39], [0.4, 5.97, 19.63], [2.15, 4.22, 19.63], [3.82, 0.0, 20.88], [1.5, 7.64, 21.05], [1.05, 2.55, 21.05], [3.82, 5.09, 21.23], [0.4, 9.32, 22.48], [2.15, 0.87, 22.48], [4.73, 3.5, 22.72], [2.91, 6.69, 22.72], [0.37, 6.51, 25.38], [2.05, 3.41, 25.27], [4.65, 0.95, 25.4], [3.06, 9.28, 25.51], [1.28, 4.98, 26.89], [3.45, 2.48, 26.94], [4.48, 7.92, 27.11], [1.1, 9.9, 26.89], [1.71, 1.6, 28.6], [4.16, 4.34, 28.65], [1.66, 7.08, 29.22], [4.22, 9.55, 29.54], [4.21, 4.42, 42.9], [1.66, 4.41, 41.18], [4.21, 4.42, 39.35], [1.66, 4.41, 37.56], [4.21, 4.41, 35.75], [1.66, 4.42, 33.84], [4.21, 4.41, 32.12], [1.62, 4.36, 29.84], [4.21, 9.51, 42.9], [1.66, 9.51, 41.18], [4.21, 9.51, 39.35], [1.66, 9.51, 37.56], [4.21, 9.51, 35.75], [1.67, 9.52, 34.01], [4.22, 9.43, 32.33], [1.68, 9.6, 30.48], [1.67, 6.96, 42.9], [4.21, 6.96, 41.18], [1.67, 6.97, 39.35], [4.21, 6.96, 37.56], [1.66, 6.96, 35.75], [4.21, 6.93, 33.92], [1.66, 6.96, 32.18], [4.2, 6.87, 30.11], [1.67, 1.87, 42.9], [4.21, 1.87, 41.18], [1.67, 1.87, 39.35], [4.21, 1.87, 37.56], [1.66, 1.87, 35.75], [4.2, 1.88, 33.89], [1.64, 2.0, 32.18], [4.21, 1.98, 30.17]], "largest_force_eV_per_A": 0.032}, "notes_on_the_results": {"warnings": ["The joined cell has rearranged, moving an atom of As in GeAsSe by 3.4 Å, and another search could end elsewhere.", "The crystals have begun to react or mix, and the values include that. These atoms have lost at least half of their shortest bonds to their own crystal, and are bonded to the other: 2 Se of GeAsSe (from Ge to Y)."]}, "run_times": ["structure search with the learned potential PET-MAD and D3 (80 atoms): 227 s on 16 vCPUs (AMD EPYC).", "r²SCAN+rVV10 potentials and edges of a bulk crystal in our DFT code (24 atoms): 32 s on 16 vCPUs (Intel Xeon).", "HSE06 band edges of a bulk crystal in our DFT code (24 atoms): 33 s on 60 vCPUs (Intel Xeon).", "r²SCAN+rVV10 relaxation of a slab in our DFT code, 2 runs (48 to 80 atoms): 75 to 304 s each on 16 vCPUs (AMD EPYC, Intel Xeon).", "r²SCAN+rVV10 single point of a slab in our DFT code, 2 runs (48 to 80 atoms): 76 to 410 s each on 16 vCPUs (AMD EPYC, Intel Xeon).", "r²SCAN+rVV10 relaxation of a slab in our DFT code (32 atoms): 104 s on 16 vCPUs (Intel Xeon).", "r²SCAN+rVV10 single point of a slab in our DFT code (32 atoms): 63 s on 16 vCPUs (AMD EPYC)."]}